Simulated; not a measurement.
{"property": "nucleation of a metal on a surface: a small cluster, flat against heaped", "metal": "Au", "atoms": 3, "substrate": "bare tetragonal W₂N(001), of the β-Mo₂N type", "series": ["Au clusters on bare tetragonal W₂N(001), of the β-Mo₂N type, by the number of atoms", "Clusters of 3 atoms on bare tetragonal W₂N(001), of the β-Mo₂N type, by the metal", "Clusters of 3 Au atoms, by the substrate"], "slab": "The slab was cut from the bulk crystal, with 4 atomic layers. The lowest 2 are held at the bulk's places. Its cell has 96 atoms. This ordered crystal is a model of the cubic phase, whose N atoms are disordered. So a structure in which the slab's atoms have moved far can count some of that gain as binding.", "method": "Plane-wave PAW DFT, with a dipole correction, a 3×3 k-mesh and 0.15 eV of Gaussian smearing, from which the energies are extrapolated to none. PBEsol (cutoff 510 eV) chose the structures. r²SCAN+rVV10 (510 eV) and RPBE (510 eV) relaxed those again wherever they give a value, with no wider search. All are on r²SCAN+rVV10's lattice. In the DFT code each final energy had a search for lower electronic states with collinear spins, which doesn't try every magnetic order. There is no spin–orbit, zero-point or thermal term, and no vibrations were calculated. The free atom is in each method's lowest state, which needn't be the real atom's.", "search": "The learned potentials PET-MAD-S v1.6.0 and PET-OMat-S v1.0.0 (with D3) and a third one relaxed 390 random, grown and altered starts, and any that split or came within 4.3 Å of its periodic image was dropped. PBEsol at 450 eV on a 2×2 k-mesh shifted off Γ began to relax 11 of their low structures, and went on with 7, of which 2 had the full settings. A potential also chose some of the relaxations' steps, but every structure here ends on DFT's own forces (at most 0.06 eV/Å, or 0.08 in the other relaxed methods).", "definitions": "A cluster is heaped if an atom sits on top of others, or stands over 1.2 Å above one and clearly further from the slab, so an upright one counts. Any other is called flat, and can be tilted, puckered or even three-dimensional. Either may be a saddle. One under which a bond of the slab has parted counts apart, as reacted. Reactions, alloying and defects weren't searched for. But for their difference, the energies are of the lower of flat and heaped, and a positive binding is a gain.", "known_errors": "This method missed our own marks against measurements. In r²SCAN+rVV10, dimers' binding on metals had a median error of 47% (0.09 eV; always guessing the measured median gives 34%), too strong in 6 of 14, with the right sign in 10 of 11 changes over 0.1 eV. Lone atoms' binding, nearly all on metals, had a median error of 26% (0.53 eV; always guessing the measured median gives 15%), too strong in 21 of 26, with the right sign in 48 of 62 changes over 0.1 eV. Whether the flat cluster of six is the lower gave the observed wetting in 50 of 59 pairs, and wrongly said 'wets' in 9 and 'does not wet' in 0, while guessing that metals alone are wetted gets 50. No nitride, silica or passivated face was among these. A search of twice the effort from another seed, on 25 random pairs of this sort, ended over 0.1 eV lower for 8 of 129 structures and as much higher for 1 (by at most 1.2 eV, or 11% of that one's binding against free atoms). It found 6 forms that the first hadn't, and missed 3. With a denser mesh (and a metal one layer thicker) or a wider sheet, the binding per atom of 12 clusters of four against free atoms moved by at most 0.09 eV (2%). Heaped less flat moved by at most 0.11 eV (10% of its mean size), but for one case whose new search missed the lowest heap, by 2.0 eV.", "doubts": ["Some of these results are doubtful; see the notes after them."], "note": "Its flat form's atoms differ in height by 1.1 Å, so that form isn't a level layer.", "energies_eV": {"binding per atom, against lone adatoms": {"PBEsol": -0.19, "r²SCAN+rVV10": -0.17, "RPBE": -0.21}, "binding of the last atom, against a lone adatom": {"PBEsol": 0.69, "r²SCAN+rVV10": 0.53, "RPBE": 0.42}, "energy per atom over the bulk metal": {"PBEsol": -0.27, "r²SCAN+rVV10": -0.24, "RPBE": -0.44}, "binding per atom, against free atoms": {"PBEsol": 4.0, "r²SCAN+rVV10": 4.06, "RPBE": 2.9}}, "agreement_on_the_sign": {"binding per atom, against lone adatoms": "all 3 methods agree"}, "forms_not_found": {"heaped": "Of the heaped structures that PBEsol followed, 3 became flat."}, "structures_in_PBEsol": {"surface_cell_ang": [[12.1, 0.0], [0.0, 12.1]], "flat": {"shape": "planar", "raised_atoms": 0, "distances_between_neighbours_ang": [2.59, 2.59], "each_atom's_nearest_in_the_slab_ang": ["W 2.64, W 2.85, W 2.85, W 2.92", "W 2.75", "W 2.64, W 2.85, W 2.85, W 2.92"], "heights_over_the_clean_slab's_highest_atom_but_H_ang": [1.55, 2.6, 1.55], "largest_move_of_a_slab_atom_but_H_ang": 0.11, "bader_charge_e": -1.36, "atoms'_Hirshfeld_moments_muB": [0.0, 0.0, 0.0], "moment_of_the_cell_muB": 0.0, "work_function_eV": 4.36, "binding_within_the_cluster_lifted_off_and_frozen_eV": 4.12, "binding_of_that_frozen_cluster_to_the_slab_eV": 7.89, "distance_to_its_periodic_image_ang": 9.4, "atoms_from_its_middle_ang": ["Au -1.67 1.69 -0.35", "Au -0.02 -0.02 0.70", "Au 1.69 -1.67 -0.35"], "nearest_slab_atoms_ang": ["W 3.06 -3.04 -2.14", "W -3.04 3.06 -2.14", "W 0.00 0.00 -2.05", "W 3.03 -0.01 -2.23", "W -0.01 3.03 -2.23", "W -3.02 0.03 -2.23", "W 0.03 -3.02 -2.23", "N -1.52 4.59 -1.95", "N 4.59 -1.52 -1.95", "N -4.57 1.53 -1.95", "N 1.53 -4.57 -1.95"]}}, "lone_adatom": {"binding_against_the_free_atom_eV": {"PBEsol": 4.2, "r²SCAN+rVV10": 4.22, "RPBE": 3.11}, "in_PBEsol": {"each_atom's_nearest_in_the_slab_ang": ["W 2.79, W 2.79, W 2.84, W 2.84"], "heights_over_the_clean_slab's_highest_atom_but_H_ang": [1.56], "largest_move_of_a_slab_atom_but_H_ang": 0.05, "bader_charge_e": -0.61, "atoms'_Hirshfeld_moments_muB": [0.0], "moment_of_the_cell_muB": 0.0, "work_function_eV": 4.18}}, "free_atom's_unpaired_electrons": {"PBEsol": 1.0, "r²SCAN+rVV10": 1.0, "RPBE": 1.0}, "bulk_metal_cohesive_energy_eV": {"PBEsol": 3.73, "r²SCAN+rVV10": 3.82, "RPBE": 2.46}, "clean_slab_in_PBEsol": {"work_function_eV": 4.0}, "other_runs": "Those of the lone adatom, the clean slab and the other references are in this pair's record of two atoms, and each smaller cluster's in its own.", "notes_on_the_results": {"doubts": ["The clean slab is magnetic in r²SCAN+rVV10, which may be an artefact, and the energies there include whatever of that magnetism the metal quenches."]}, "run_times": ["relaxations with a learned potential, and not DFT, 3 runs (99 atoms): 1 to 15 s each on one shared H100.", "search for a cluster's structures on the learned potential PET-MAD-S v1.6.0 (99 atoms): 600 s on 8 vCPUs (Intel Xeon).", "search for a cluster's structures on the learned potential PET-OMat-S v1.0.0 (99 atoms): 492 s on 8 vCPUs (Intel Xeon).", "PBEsol points of a first look at a cluster, in the DFT code, 3 runs (99 atoms): 93 to 178 s each on 8 vCPUs (AMD EPYC, AMD EPYC 9755, Intel Xeon).", "PBEsol points of a first look at a cluster (first steps chosen on PET-MAD-S v1.6.0, corrected to them), in the DFT code, 4 runs (99 atoms): 148 to 424 s each on 8 vCPUs (AMD EPYC 9755, Intel Xeon).", "PBEsol points of a first look at a cluster (first steps chosen on PET-OMat-S v1.0.0, corrected to them), in the DFT code, 4 runs (99 atoms): 96 to 185 s each on 8 vCPUs (AMD EPYC, Intel Xeon).", "PBEsol points that relax a cluster (first steps chosen on PET-OMat-S v1.0.0, corrected to them), in the DFT code, 3 runs (99 atoms): 125 to 1,085 s each on 8 vCPUs (AMD EPYC, Intel Xeon).", "PBEsol points that relax a cluster (first steps chosen on PET-MAD-S v1.6.0, corrected to them), in the DFT code, 3 runs (99 atoms): 315 to 1,550 s each on 8 vCPUs (Intel Xeon).", "PBEsol points that relax a cluster, with the search for lower states (first steps chosen on PET-OMat-S v1.0.0, corrected to them), in the DFT code (99 atoms): 764 s on 32 vCPUs (Intel Xeon).", "PBEsol points that relax a cluster, with the search for lower states (first steps chosen on PET-MAD-S v1.6.0, corrected to them), in the DFT code (99 atoms): 604 s on 32 vCPUs (Intel Xeon).", "r²SCAN+rVV10 points that relax a cluster, with the search for lower states (first steps chosen on PET-OMat-S v1.0.0, corrected to them), in the DFT code (99 atoms): 4,643 s on 32 vCPUs (AMD EPYC 9755).", "RPBE points that relax a cluster, with the search for lower states (first steps chosen on PET-OMat-S v1.0.0, corrected to them), in the DFT code (99 atoms): 1,056 s on 32 vCPUs (Intel Xeon).", "PBEsol single points of a cluster lifted off its slab, with the search for lower states, in the DFT code (3 atoms): 42 s on 8 vCPUs (Intel Xeon)."]}